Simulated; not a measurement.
{"title": "Ordered monolayers of R–PO(OH)₂ (R = 1H,1H,2H,2H-perfluorodecyl) on bare Ru(0001)", "method": "Plane-wave PAW DFT in VASP 6.6.1, at 0 K with no vibrations. rev-vdW-DF2 relaxed the structures, and r²SCAN+rVV10, optB88-vdW and BEEF-vdW are single points on those. The three vdW-DFs use VASP's recommended PAW datasets at 500 eV, and r²SCAN+rVV10 harder ones at 600 eV. The single points have real-space projectors, a dipole correction and on a metal a finer mesh of k-points than the relaxations. Smearing is Gaussian, of 0.15 eV on a metal and otherwise 0.03, and energies are extrapolated to none. At each density, rigid molecules with extended chains were packed from random starts, the learned potential PET-MAD-S with D3 relaxed and varied the best of those, and DFT relaxed the lowest few. The free molecule is the lowest of up to four conformers, with its chain extended.", "known_errors": "This kind of calculation missed our marks against measured monolayers, each of which was compared at its measured density, or else at the one with the lowest energy per molecule. For 33 layers the change of work function was off by 0.5 to 0.6 eV (69 to 87%, by the functional), mostly too negative, which is about as poor as guessing one value. Only 8 of those were measured from a clean face, and there rev-vdW-DF2 was off by 0.4 eV (56%). The tilts of 22 were off by 23° (109%), mostly too large. The thicknesses of 13 were off by 18%, and the densities of 18 by 19%, both mostly too small. The energies are unchecked. A second, harder search of 55 random layers found a packing over 0.1 eV lower for 3 of them, by up to 0.3 eV (16%). It moved their changes of work function, which depend strongly on the packing, by about 0.14 eV (12%) on average, and by up to 1.6 eV. Finer k-points moved 16 layers' energies by at most 0.02 eV (0.3% on average). The layer is a perfect crystal with at most three molecules in its cell, on a flat face. So small a cell can space the heads unevenly, which overstates a layer's crowding. A real layer has disordered chains, domains and pinholes, and may rebuild the face, as thiolates do on Cu, Ag and Au by binding adatoms. The search started from the stated form of the head, with acidic protons free to move, so another form may be lower. No barrier to forming the layer, or to its falling apart, was calculated. The energies leave out the entropy that a gas loses on binding, and any solvent, so they don't by themselves say which density forms. ", "face": {"name": "bare Ru(0001)", "made": "The slab was cut from the bulk crystal, with 4 atomic layers. The lowest 2 are held at the bulk's places. It keeps the lattice constants of r²SCAN+rVV10, and was relaxed again in each layer's own cell."}, "molecule": {"formula": "C₁₀H₆F₁₇O₃P", "smiles": "OP(=O)(O)CCC(F)(F)C(F)(F)C(F)(F)C(F)(F)C(F)(F)C(F)(F)C(F)(F)C(F)(F)F", "R": "1H,1H,2H,2H-perfluorodecyl"}, "equation": "R–PO(OH)₂ → RPO₃* + H₂", "notation": "* marks what is on the face, and a negative energy is downhill from the clean face and the gas. A tilt is from the face's normal, and the thickness runs from the clean face's highest atom to each molecule's highest, both other than H, and is averaged over the cell's molecules. The change of work function is that of the vacuum level over the face, against that under the slab.", "layers": [{"molecules_per_nm²": 3.17, "area_per_molecule_Å²": 31.5, "molecules_in_the_cell": 2, "k_points": "4×8", "energy_of_the_equation_per_molecule_eV": {"rev-vdW-DF2": -2.57, "r²SCAN+rVV10": -2.96, "optB88-vdW": -3.1, "BEEF-vdW": -2.3}, "energy_per_area_in_rev-vdW-DF2_eV_per_nm²": -8.2, "change_of_work_function_eV": {"rev-vdW-DF2": 0.79, "r²SCAN+rVV10": 0.9, "optB88-vdW": 0.87, "BEEF-vdW": 1.04}, "work_function_of_the_clean_slab_eV": {"rev-vdW-DF2": 5.35, "r²SCAN+rVV10": 5.18, "optB88-vdW": 5.32, "BEEF-vdW": 5.24}, "tilt_of_each_tail_degrees": [34, 38], "thickness_Å": 14.4, "gauche_bonds_within_the_cell's_tails": 0, "each_molecule's_bonds_to_the_face_Å": ["O–Ru 2.04, O–Ru 2.05, O–Ru 2.07", "O–Ru 2.04, O–Ru 2.05, O–Ru 2.08"], "packings_relaxed_with_the_potential": 80, "DFT's_other_packings_above_it_eV_per_molecule": [0.02, 0.06]}, {"molecules_per_nm²": 2.65, "area_per_molecule_Å²": 37.8, "molecules_in_the_cell": 1, "k_points": "6×8", "energy_of_the_equation_per_molecule_eV": {"rev-vdW-DF2": -2.5, "r²SCAN+rVV10": -2.85, "optB88-vdW": -2.99, "BEEF-vdW": -2.23}, "energy_per_area_in_rev-vdW-DF2_eV_per_nm²": -6.6, "change_of_work_function_eV": {"rev-vdW-DF2": 0.68, "r²SCAN+rVV10": 0.76, "optB88-vdW": 0.75, "BEEF-vdW": 0.9}, "work_function_of_the_clean_slab_eV": {"rev-vdW-DF2": 5.35, "r²SCAN+rVV10": 5.18, "optB88-vdW": 5.33, "BEEF-vdW": 5.24}, "tilt_of_each_tail_degrees": [47], "thickness_Å": 12.9, "gauche_bonds_within_the_cell's_tails": 0, "each_molecule's_bonds_to_the_face_Å": ["O–Ru 2.04, O–Ru 2.05, O–Ru 2.10"], "packings_relaxed_with_the_potential": 80, "DFT's_other_packings_above_it_eV_per_molecule": [0.03, 0.04]}, {"molecules_per_nm²": 2.27, "area_per_molecule_Å²": 44.1, "molecules_in_the_cell": 1, "k_points": "7×7", "energy_of_the_equation_per_molecule_eV": {"rev-vdW-DF2": -2.27, "r²SCAN+rVV10": -2.6, "optB88-vdW": -2.75, "BEEF-vdW": -2.03}, "energy_per_area_in_rev-vdW-DF2_eV_per_nm²": -5.1, "change_of_work_function_eV": {"rev-vdW-DF2": 0.23, "r²SCAN+rVV10": 0.29, "optB88-vdW": 0.29, "BEEF-vdW": 0.43}, "work_function_of_the_clean_slab_eV": {"rev-vdW-DF2": 5.34, "r²SCAN+rVV10": 5.16, "optB88-vdW": 5.32, "BEEF-vdW": 5.23}, "tilt_of_each_tail_degrees": [56], "thickness_Å": 11.7, "gauche_bonds_within_the_cell's_tails": 0, "each_molecule's_bonds_to_the_face_Å": ["O–Ru 2.06, O–Ru 2.07, O–Ru 2.09"], "packings_relaxed_with_the_potential": 74, "DFT's_other_packings_above_it_eV_per_molecule": [0.02, 0.07]}], "between_the_densities": {"molecules_per_nm²_with_the_lowest_energy_per_molecule": {"rev-vdW-DF2": 3.17, "r²SCAN+rVV10": 3.17, "optB88-vdW": 3.17, "BEEF-vdW": 3.17}, "one_density_is_within_0.05_eV_of_the_lowest_in_every_method": true, "energy_of_each_added_molecule_eV": {"from 2.27 to 2.65 per nm²": {"rev-vdW-DF2": -3.9, "r²SCAN+rVV10": -4.3, "optB88-vdW": -4.4, "BEEF-vdW": -3.4}, "from 2.65 to 3.17 per nm²": {"rev-vdW-DF2": -2.9, "r²SCAN+rVV10": -3.5, "optB88-vdW": -3.7, "BEEF-vdW": -2.6}}, "note": "An added molecule's energy is a small difference between two layers, which magnifies their errors several times."}, "structure_of_one_layer": {"molecules_per_nm²": 3.17, "cell_Å": [[1.348, 11.678, 0.0], [-5.394, 0.0, 0.0], [0.0, 0.0, 42.0]], "atoms_Å": ["Ru -2.70 1.56 1.00 held", "Ru -1.35 0.78 3.13 held", "Ru -2.70 1.56 5.27", "Ru -1.35 0.75 7.31", "Ru -4.05 3.89 1.00 held", "Ru -2.70 3.11 3.13 held", "Ru -4.04 3.89 5.28", "Ru -2.69 3.11 7.34", "Ru 0.00 1.56 1.00 held", "Ru -4.05 0.78 3.13 held", "Ru 0.00 1.56 5.27", "Ru -4.05 0.74 7.34", "Ru -1.35 3.89 1.00 held", "Ru 0.00 3.11 3.13 held", "Ru -1.35 3.89 5.26", "Ru -0.00 3.11 7.34", "Ru -2.70 6.23 1.00 held", "Ru -1.35 5.45 3.13 held", "Ru -2.69 6.23 5.28", "Ru -1.36 5.45 7.35", "Ru -4.05 8.56 1.00 held", "Ru -2.70 7.79 3.13 held", "Ru -4.05 8.57 5.25", "Ru -2.70 7.82 7.32", "Ru 0.00 6.23 1.00 held", "Ru -4.05 5.45 3.13 held", "Ru -0.00 6.23 5.28", "Ru -4.05 5.45 7.31", "Ru -1.35 8.56 1.00 held", "Ru 0.00 7.79 3.13 held", "Ru -1.35 8.56 5.26", "Ru 0.02 7.81 7.33", "Ru -2.70 10.90 1.00 held", "Ru -1.35 10.12 3.13 held", "Ru -2.70 10.89 5.25", "Ru -1.33 10.14 7.30", "Ru 0.00 10.90 1.00 held", "Ru -4.05 10.12 3.13 held", "Ru 0.00 10.90 5.27", "Ru -4.06 10.13 7.30", "O -2.76 2.98 9.38", "P -4.05 2.27 9.87", "O -4.08 0.78 9.41", "O -5.31 3.04 9.38", "C -4.07 2.29 11.67", "C -3.91 3.71 12.22", "C -4.18 3.72 13.71", "F -3.42 2.76 14.33", "F -5.51 3.42 13.95", "C -3.86 5.09 14.39", "F -2.51 5.25 14.39", "F -4.40 6.08 13.60", "C -4.42 5.25 15.85", "F -4.24 4.07 16.51", "F -5.76 5.49 15.75", "C -3.77 6.40 16.68", "F -3.57 7.47 15.86", "F -2.56 5.96 17.15", "C -4.64 6.85 17.91", "F -5.17 5.75 18.51", "F -5.66 7.64 17.44", "C -3.83 7.66 18.98", "F -3.04 6.80 19.68", "F -3.03 8.56 18.33", "C -4.72 8.45 19.99", "F -5.65 7.60 20.52", "F -5.36 9.46 19.34", "C -3.95 9.11 21.19", "F -4.82 9.86 21.90", "F -2.95 9.90 20.73", "F -3.42 8.17 22.00", "H -3.27 1.63 12.03", "H -5.04 1.85 11.98", "H -4.61 4.40 11.73", "H -2.89 4.08 12.03", "O -2.60 7.90 9.36", "P -1.36 7.11 9.87", "O -0.04 7.78 9.38", "O -1.43 5.62 9.43", "C -1.40 7.26 11.67", "C -0.94 8.67 12.08", "C -1.35 8.97 13.51", "F -0.89 7.99 14.36", "F -2.73 8.97 13.60", "C -0.84 10.34 14.04", "F 0.51 10.26 14.15", "F -1.13 11.30 13.09", "C -1.47 10.81 15.41", "F -1.78 9.71 16.16", "F -2.61 11.49 15.14", "C -0.52 11.72 16.27", "F -0.04 12.70 15.44", "F 0.51 10.97 16.74", "C -1.23 12.39 17.50", "F -1.83 11.40 18.23", "F -2.18 13.25 17.06", "C -0.26 13.18 18.45", "F 0.55 12.29 19.11", "F 0.52 14.01 17.70", "C -1.00 14.06 19.52", "F -2.01 13.34 20.08", "F -1.52 15.15 18.90", "C -0.09 14.58 20.68", "F -0.80 15.48 21.41", "F 1.01 15.19 20.19", "F 0.28 13.57 21.50", "H -0.76 6.48 12.12", "H -2.44 7.07 11.98", "H -1.40 9.44 11.44", "H 0.15 8.77 11.99"]}, "run_times": ["rev-vdW-DF2 relaxation of a molecule in VASP, with the learned potential PET-MAD-S choosing the steps, 3 runs (37 atoms): 749 to 2,086 s each on 32 vCPUs (AMD EPYC).", "single points of a molecule in VASP, in rev-vdW-DF2, optB88-vdW, BEEF-vdW (37 atoms): 1,159 s on 32 vCPUs (AMD EPYC).", "single points of a molecule in VASP, in r²SCAN+rVV10 (37 atoms): 684 s on 32 vCPUs (AMD EPYC).", "rev-vdW-DF2 relaxation of a molecule in VASP, with the learned potential PET-MAD-S choosing the steps (2 atoms): 160 s on 8 vCPUs (AMD EPYC).", "single points of a molecule in VASP, in rev-vdW-DF2, optB88-vdW, BEEF-vdW (2 atoms): 206 s on 8 vCPUs (AMD EPYC).", "single points of a molecule in VASP, in r²SCAN+rVV10 (2 atoms): 183 s on 8 vCPUs (AMD EPYC).", "search over packings with the learned potential PET-MAD-S and D3 (110 atoms): 778 s on 32 vCPUs (AMD EPYC).", "rev-vdW-DF2 relaxation in VASP, with the learned potential PET-MAD-S choosing the steps, 9 runs (59 to 110 atoms): 1,750 to 12,432 s each on 32 vCPUs (AMD EPYC, Intel Xeon).", "rev-vdW-DF2 relaxation in VASP, with the learned potential PET-MAD-S choosing the steps, 7 runs (24 to 40 atoms): 1,268 to 13,200 s each on 16 vCPUs (AMD EPYC).", "single points in VASP, in rev-vdW-DF2, optB88-vdW, BEEF-vdW, 4 runs (59 to 110 atoms): 3,570 to 12,927 s each on 32 vCPUs (AMD EPYC).", "single points in VASP, in rev-vdW-DF2, optB88-vdW, BEEF-vdW, 4 runs (24 to 40 atoms): 4,356 to 14,308 s each on 16 vCPUs (AMD EPYC).", "single points in VASP, with no result as it ran out of memory: 3,871 s on 32 vCPUs (Intel Xeon).", "single points in VASP, in r²SCAN+rVV10 (110 atoms): 11,875 s on 60 vCPUs (Intel Xeon).", "single points in VASP, in rev-vdW-DF2, with spin, 3 runs (59 to 110 atoms): 916 to 2,708 s each on 32 vCPUs (AMD EPYC, Intel Xeon).", "single points in VASP, in r²SCAN+rVV10, 5 runs (24 to 63 atoms): 5,849 to 13,121 s each on 32 vCPUs (AMD EPYC, Intel Xeon).", "search over packings with the learned potential PET-MAD-S and D3, 2 runs (59 to 63 atoms): 385 to 495 s each on 16 vCPUs (AMD EPYC)."]}